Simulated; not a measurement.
{"series": "Defects on a site of Si in zircon-type HfSiO4, at the charge 0", "what_changes": "the guest", "about": "These values are gathered from the members' own records, and the series may have further members that aren't given here. A pair of members is compared in the methods that have both. The methods disagree on it if two put it in opposite orders, each by more than any stated margin, and it's otherwise too close to tell if one is within that margin. Signs are counted likewise. A percentage is null where the mean size is within the margin. Agreement between methods doesn't show that they're right.", "quantities": [{"quantity": "the relaxation volume, in Å³", "methods_and_checks": ["Plane-wave PAW DFT, from supercells' stresses, with each method on its own lattice. Against measurements, and as a share of their mean size, HSE06 missed the volumes of 12 dopants in Si, Ge, GaAs and diamond by 20% on average, the pressure shifts of 16 levels in Si, Ge, GaAs and InP by 19%, and the traceless dipoles of 6 defects in Si and diamond by 26%, with every clear sign right. Most of those levels' shifts are largely the band's own. No other host was checked, and so no oxide or nitride."], "members": [{"member": "B on a site of Si", "HSE06": -5.6, "DD-r²SCAN": -5.3, "HSEsol": -5.8}, {"member": "a vacancy of Si", "note": "The search met a lower arrangement of the same atoms, as another defect or with the host rebuilt, so this one is only metastable.", "HSE06": 4.6, "DD-r²SCAN": 4.0, "HSEsol": 3.5}], "agreement": {"margin": 0.7, "all methods": {"on_each_member's_sign": {"agree": 2, "disagree": 0}, "on_each_pair's_order": {"agree": 1, "disagree": 0}}, "DD-r²SCAN against HSE06": {"on_each_member's_sign": {"agree": 2, "disagree": 0}, "on_each_pair's_order": {"agree": 1, "disagree": 0}, "mean_difference": -0.15, "mean_absolute_difference_as_percent_of_the_mean_size": 8.8, "mean_absolute_difference_in_changes_between_members_as_percent_of_their_mean_size": 8.8}, "HSEsol against HSE06": {"on_each_member's_sign": {"agree": 2, "disagree": 0}, "on_each_pair's_order": {"agree": 1, "disagree": 0}, "mean_difference": -0.65, "mean_absolute_difference_as_percent_of_the_mean_size": 12.7, "mean_absolute_difference_in_changes_between_members_as_percent_of_their_mean_size": 8.8}}}]}